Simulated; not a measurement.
{"material": "amorphous Si₁₈S₈₂", "family": "chalcogenide glasses", "design": {"Ge": 0, "As": 0, "Sb": 0, "Si": 18, "Ga": 0, "chalcogens": {"S": 100}}, "nominal_atomic_percent": {"Si": 18, "S": 82.0}, "method": "One small cell of this glass, which a learned potential quenched from the melt. r²SCAN-D3 in the DFT code relaxed the atoms without spin, in a cell whose volume the potential had set, and HSE06 was run on the result. A gap lies between a cell's highest filled and lowest empty levels at Γ. The gap without tail states leaves about four orbitals per hundred atoms out of each band. The formation energy is from the elements' crystals, with no correction. The quench is many orders of magnitude faster than any real melt's, and the glass has no hydrogen or pores, so a deposited film may be denser or lighter. This composition may crystallise or unmix when it is really melted. In tests r²SCAN-D3 lowered the potential's resting cells by 20 to 75 meV/atom, so the potential's structures are approximate.", "check_against_measurements": "None of these values has been checked against measurements.", "atoms_in_the_cell": {"S": 67, "Si": 15}, "shows_crystalline_order": false, "formation_energy_ev_per_atom": -0.318, "r2scan_gap_ev": 2.394, "r2scan_gap_without_tail_states_ev": 2.793, "hse06_gap_ev": 3.235, "hse06_gap_without_tail_states_ev": 3.632, "relaxation": {"converged": true, "steps": 35, "energy_change_ev": -3.131, "largest_force_left_ev_per_angstrom": 0.048}, "structure_from_the_learned_potential": {"cubic_cell_side_angstrom": 13.463, "positions_angstrom": {"S": [[10.015, 10.311, 12.994], [2.044, 5.737, 11.472], [9.509, 10.089, 6.422], [3.96, 11.658, 5.598], [10.172, 3.186, 8.317], [8.872, 4.337, 13.333], [10.173, 2.539, 10.274], [10.928, 9.373, 9.461], [0.14, 12.254, 7.834], [11.89, 6.578, 4.359], [6.757, 7.872, 6.832], [12.569, 1.222, 12.33], [2.033, 11.224, 4.966], [5.838, 4.477, 5.38], [5.635, 8.953, 5.452], [6.287, 1.924, 2.849], [11.72, 3.732, 1.593], [11.021, 9.842, 3.202], [2.039, 1.036, 6.52], [2.716, 8.981, 1.678], [6.481, 2.938, 10.371], [1.797, 6.041, 6.004], [1.394, 10.447, 11.101], [6.868, 4.533, 9.132], [13.338, 2.209, 8.975], [10.514, 7.075, 1.225], [12.963, 9.201, 6.742], [2.863, 1.159, 3.13], [4.545, 2.892, 5.676], [7.654, 5.975, 12.986], [13.084, 9.619, 3.229], [5.282, 1.676, 9.288], [8.373, 11.959, 2.251], [10.082, 6.951, 7.033], [3.798, 5.117, 8.308], [9.813, 6.186, 10.476], [5.47, 1.128, 1.11], [12.65, 7.827, 12.025], [9.261, 0.303, 12.87], [2.002, 8.852, 9.946], [6.552, 10.985, 2.458], [6.295, 9.95, 0.718], [1.934, 10.629, 0.782], [10.673, 0.259, 6.863], [6.758, 11.334, 12.705], [8.715, 7.296, 11.85], [2.971, 6.846, 7.523], [11.768, 11.389, 13.363], [4.476, 10.082, 6.758], [3.911, 13.452, 1.754], [10.075, 1.094, 3.449], [4.962, 5.686, 3.968], [2.492, 0.198, 10.001], [12.098, 3.058, 5.057], [5.36, 5.856, 9.429], [3.147, 6.923, 12.749], [9.18, 4.514, 3.426], [3.397, 2.06, 10.056], [8.458, 7.772, 3.887], [1.786, 7.62, 4.683], [12.938, 13.048, 4.389], [3.813, 4.461, 2.739], [1.808, 7.379, 0.8], [11.282, 12.765, 10.116], [2.914, 10.761, 12.437], [13.007, 6.494, 9.103], [9.261, 1.758, 7.189]], "Si": [[0.911, 12.789, 5.927], [11.177, 13.079, 12.237], [10.954, 8.857, 7.391], [11.494, 1.011, 5.041], [13.195, 8.205, 4.838], [4.39, 2.567, 3.588], [0.749, 7.248, 10.689], [8.641, 11.865, 0.101], [11.95, 1.32, 10.299], [10.495, 7.777, 3.242], [10.77, 3.093, 3.385], [11.513, 7.469, 10.257], [10.025, 5.028, 1.537], [8.68, 8.168, 5.967], [1.131, 0.579, 8.399]]}}, "structure_relaxed_by_dft": {"cubic_cell_side_angstrom": 13.463, "positions_angstrom": {"S": [[10.247, 10.484, 13.107], [0.583, 4.827, 12.017], [9.568, 10.402, 6.568], [4.275, 11.609, 6.778], [10.151, 3.325, 7.913], [9.757, 4.481, 13.16], [10.056, 2.953, 9.953], [11.455, 9.684, 9.461], [0.449, 12.348, 8.025], [11.939, 6.758, 4.509], [6.898, 7.953, 7.29], [11.999, 1.734, 12.457], [2.849, 11.806, 5.276], [6.089, 5.237, 4.808], [5.21, 8.464, 6.184], [6.76, 2.015, 1.889], [12.316, 4.164, 1.778], [11.207, 10.007, 3.406], [2.256, 1.391, 6.981], [2.739, 8.211, 1.234], [6.283, 3.236, 10.063], [1.65, 5.636, 5.304], [1.616, 9.585, 10.54], [5.999, 4.494, 8.407], [13.3, 2.356, 9.094], [10.365, 7.275, 1.466], [13.077, 9.301, 6.675], [3.284, 2.1, 2.07], [5.117, 3.39, 4.779], [7.984, 5.515, 12.851], [13.232, 9.614, 3.101], [5.213, 1.561, 9.823], [8.178, 11.684, 2.329], [10.108, 7.264, 7.26], [2.773, 4.586, 8.364], [9.0, 7.374, 10.311], [5.697, 0.828, 0.534], [12.238, 7.902, 12.174], [8.9, 0.159, 12.853], [1.946, 7.544, 10.415], [6.253, 10.867, 2.32], [6.444, 9.473, 0.864], [1.85, 9.871, 0.381], [10.899, 0.33, 6.67], [6.85, 10.739, 12.708], [8.426, 7.418, 12.295], [1.396, 5.668, 7.362], [11.782, 11.834, 0.061], [4.093, 9.672, 7.414], [4.174, 0.231, 1.726], [10.829, 1.134, 3.155], [4.885, 6.26, 3.535], [2.381, 0.248, 10.454], [12.418, 3.15, 5.162], [4.47, 5.737, 8.893], [2.18, 5.271, 13.259], [9.473, 4.379, 3.353], [3.357, 2.004, 10.819], [8.495, 7.988, 4.176], [1.915, 7.614, 4.782], [0.094, 13.2, 4.542], [5.184, 5.149, 1.791], [1.54, 6.541, 1.292], [11.193, 13.051, 10.164], [2.818, 10.212, 12.068], [12.231, 6.159, 9.443], [9.384, 1.756, 6.878]], "Si": [[1.387, 13.048, 6.235], [10.958, 13.35, 12.273], [11.083, 9.165, 7.443], [11.951, 1.078, 4.968], [13.348, 8.321, 4.795], [5.083, 3.155, 2.636], [0.093, 6.659, 11.038], [8.541, 11.68, 0.182], [11.727, 1.649, 10.331], [10.519, 7.972, 3.459], [11.268, 3.214, 3.368], [11.133, 7.762, 10.352], [10.429, 5.157, 1.606], [8.684, 8.49, 6.243], [1.206, 0.753, 8.729]]}}, "run_times": ["a learned potential's quench at 0.5 K/ps in LAMMPS, 4 melts to a run, 4 runs (400 atoms): 5,530 to 6,713 s each on 4 vCPUs (AMD EPYC).", "a learned potential's quench of 6 small cells in LAMMPS (79 atoms): 239 s on 4 vCPUs (AMD EPYC).", "r²SCAN-D3 relaxation, 6 runs (78 to 82 atoms): 132 to 233 s each on 16 vCPUs (AMD EPYC).", "r²SCAN-D3 single point, 6 runs (78 to 82 atoms): 6 to 12 s each on 16 vCPUs (AMD EPYC).", "HSE06 single point, 6 runs (78 to 82 atoms): 14 to 61 s each on 16 vCPUs (AMD EPYC, Intel Xeon)."]}